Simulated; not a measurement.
{"material": "R-3m GeSb₂Te₄(0001) on Pm-3m LaAlO₃(110)", "family": "junctions of semiconductors and insulators", "design": {"substrate": "LaAlO3 Pm-3m", "film": "GeSb2Te4", "fit": 1}, "method": "One abrupt interface between two stoichiometric slabs in vacuum, at 0 K, with the film strained to the substrate. Indices are on the axes of each space group's standard setting. Each crystal was relaxed beforehand in r²SCAN+rVV10 in VASP. The learned potential PET-MAD ranked its faces and endings, and with D3 chose the arrangement, and but for magnetic metals and some other magnets set the film's thinning and inner displacements and each slab's far face, which DFT holds as they are. r²SCAN+rVV10 in our DFT code (PAW, 480 eV, dipole correction) relaxed up to 6 Å on each side of the interface, and the same atoms of each slab alone, for up to three pairs of endings. The values are those of the pair with the highest work of separation less the cost of its two cuts, which is the potential's less what the bare slabs gain in DFT. Band edges are those of the unstrained bulk crystals in HSE06, plus any spin–orbit shift, lined up by the atoms' potentials in each slab's middle, and followed to the interface along any field there. The spin–orbit shifts of GeSb₂Te₄ are HSE06's own, on that build. They're how far the whole zone's edges move, against the mean potential, when the coupling is turned on. The spin–orbit shifts of LaAlO₃ are from r²SCAN in VASP.", "check_against_measurements": {"summary": "The valence offsets were compared with published measurements on 103 pairs, whatever face was measured, and the conduction offsets on 40, many of them derived from measured gaps. They were 0.91 and 0.93 eV off (root mean square). Half of the valence offsets were within 0.38 eV, but 19 missed by over 1 eV, and the worst by 3.9 eV. Sorted afterwards, those with a face that is said to be made neutral by a partly filled plane, or with a warning of a field, did no better than predicting no change, and those with a gap of over 6 eV were about 1.2 eV off. The work and the dipole are unchecked. About a fifth of the library was added after this comparison: most of its magnets, ordered alloys and semimetals, every crystal of over 24 atoms, and those with Pr, Nd or a noble gas.", "properties": {"valence offset": {"bar": "missed, with a mean error in a change of 0.92 eV, against a bar of 0.35 and 1.76 for predicting no change", "least_change_taken_as_resolved": "0.95 eV"}, "conduction offset": {"bar": "missed, with a mean error in a change of 0.70 eV, against a bar of 0.35 and 1.42 for predicting no change", "least_change_taken_as_resolved": "0.95 eV"}}}, "known_limit": "Our DFT code often warns that a k-mesh, which is shifted off Γ, lacks the crystal's symmetry. For 107 bulk crystals with that warning, the HSE06 gaps were within 0.1 eV of VASP's. Its effect on the slabs is untested.", "warnings": ["GeSb₂Te₄ is a small ordered cell, which stands for a crystal whose mixed atoms are usually disordered. Its gap and band edges may differ from a random one's by a few tenths of an eV.", "Nothing tests how far the two crystals would react in time, or whether this interface could be grown. Other faces, endings or oxygen contents can give very different values."], "caution": "Some of these results are doubtful; see the notes after them.", "substrate": {"formula": "LaAlO3", "space_group": "Pm-3m", "lattice_lengths_A": [3.775, 3.775, 3.775], "face": "(110)", "cells_in_the_ending": 1, "outer_planes_before_relaxing": "O, LaAlO at 1.3 Å, O₂ at 2.7 Å (the cut goes through a plane of O₂, and leaves it partly filled, with O)", "on_the_relaxed_bare_face": "each element's outermost atom lies at a depth of 0.0 Å for O, 0.9 Å for La and 1.1 Å for Al", "hse06_gap_eV": 4.87, "r2scan_rvv10_gap_without_spin_orbit_coupling_eV": 4.0, "spin_orbit_coupling_included": true, "bare_ionisation_energy_eV": 7.39, "bare_electron_affinity_eV": 2.52}, "film": {"formula": "GeSb2Te4", "space_group": "R-3m", "lattice_lengths_A": [4.26, 4.26, 41.25], "face": "(0001)", "cells_in_the_ending": 1, "outer_planes_before_relaxing": "Te, Sb at 1.7 Å", "on_the_relaxed_bare_face": "each element's outermost atom lies at a depth of 0.0 Å for Te, 1.7 Å for Sb and 5.3 Å for Ge", "note": "The lattice lengths are the unstrained crystal's, and the bare levels the strained film's.", "hse06_gap_eV": 0.12, "r2scan_rvv10_gap_without_spin_orbit_coupling_eV": 0.31, "spin_orbit_coupling_included": true, "bare_ionisation_energy_eV": 4.62, "bare_electron_affinity_eV": 4.5}, "fit": "5 cells of GeSb₂Te₄(0001) on 4 of LaAlO₃(110), with [10-10] along [001], in 80.6 Å² and 210 atoms; the film is strained by +2.3% and +0.3% in the plane and −1.4% along its normal", "values": {"valence_offset_eV": 2.61, "conduction_offset_eV": -2.13, "work_of_separation_J_per_m2": 0.38, "shortest_distance_across_A": 3.19, "interface_dipole_eV": -0.16, "alignment": "straddling (type I), with the lower conduction edge in GeSb₂Te₄ and the higher valence edge in GeSb₂Te₄"}, "standard_errors": {}, "definitions": {"valence_offset_eV": "The film's valence edge less the substrate's.", "conduction_offset_eV": "The film's conduction edge less the substrate's.", "work_of_separation_J_per_m2": "The energy to part the interface into two relaxed slabs, with the film still strained.", "shortest_distance_across_A": "The shortest distance between an atom of the substrate and one of the film.", "interface_dipole_eV": "How far joining raises the film's levels against the substrate's, from where a common vacuum level puts them."}, "search": ["the learned potential PET-MAD, with D3's dispersion, relaxed 32 placings, and has a work of separation of 0.45 J/m² for this one", "LaAlO₃ ends, before relaxing and in one cell of its face, in O, LaAlO at 1.3 Å, O₂ at 2.7 Å (the cut goes through a plane of O₂, and leaves it partly filled, with O)", "GeSb₂Te₄ ends, before relaxing and in one cell of its face, in Te, Sb at 1.7 Å"], "other_endings": [], "bonding": "shortest distance across 3.19 Å (Te–O, the film's atom first); contacts within 1.17 times their covalent radii and 0.7 Å of both atoms' shortest: Te–La 5.0 per nm² at 3.53–3.83 Å", "structure": {"cell_A": [[-7.55, 0.0, 0.0], [-3.775, -10.677, 0.0], [0.0, 0.0, 60.48]], "symbols": "O La Al O O O La Al O O O La Al O O O La Al O O O La Al O O O La Al O O O La Al O O O La Al O O O La Al O O O La Al O O O La Al O O O La Al O O O La Al O O O La Al O O O La Al O O O La Al O O O La Al O O O La Al O O O La Al O O O La Al O O O La Al O O O La Al O O O La Al O O O La Al O O O La Al O O O La Al O O O La Al O O O La Al O O Te Sb Te Ge Te Sb Te Te Sb Te Ge Te Sb Te Te Sb Te Ge Te Sb Te Te Sb Te Ge Te Sb Te Te Sb Te Ge Te Sb Te Te Sb Te Ge Te Sb Te Te Sb Te Ge Te Sb Te Te Sb Te Ge Te Sb Te Te Sb Te Ge Te Sb Te Te Sb Te Ge Te Sb Te", "substrate_atoms": 140, "positions_from_the_learned_potential_A": [[-5.66, -1.01, 7.91], [-7.55, -0.06, 8.88], [-5.66, -2.51, 8.98], [-7.55, -2.81, 8.81], [-5.66, -4.06, 10.12], [-5.66, -1.44, 10.44], [-7.55, -2.69, 11.62], [-9.44, -10.67, 11.59], [-3.77, -10.66, 11.6], [-5.66, -1.27, 13.0], [-5.66, -3.96, 12.89], [-7.55, -5.34, 14.27], [-5.66, -2.67, 14.27], [-7.55, -2.67, 14.27], [-5.66, -4.0, 15.61], [-5.66, -1.33, 15.61], [-7.55, -2.67, 16.94], [-5.66, -5.34, 16.94], [-7.55, -5.34, 16.94], [-5.66, -1.33, 18.27], [-5.66, -4.0, 18.27], [-7.55, -5.34, 19.61], [-5.66, -2.67, 19.61], [-7.55, -2.67, 19.61], [-5.67, -3.95, 21.0], [-5.65, -1.27, 20.87], [-7.55, -2.7, 22.26], [-5.66, -5.34, 22.29], [-7.55, -5.35, 22.29], [-5.67, -1.46, 23.42], [-5.67, -4.09, 23.78], [-7.55, -5.4, 25.05], [-5.66, -2.54, 24.86], [-7.55, -2.77, 25.01], [-5.63, -1.08, 25.97], [-1.89, -1.01, 7.91], [-3.77, -0.06, 8.88], [-1.89, -2.51, 8.98], [-3.77, -2.81, 8.81], [-1.89, -4.06, 10.12], [-1.89, -1.44, 10.44], [-3.78, -2.69, 11.62], [-5.66, -10.67, 11.59], [-7.55, -10.66, 11.6], [-1.89, -1.27, 13.0], [-1.89, -3.96, 12.89], [-3.77, -5.34, 14.27], [-1.89, -2.67, 14.27], [-3.77, -2.67, 14.27], [-1.89, -4.0, 15.61], [-1.89, -1.33, 15.61], [-3.77, -2.67, 16.94], [-1.89, -5.34, 16.94], [-3.77, -5.34, 16.94], [-1.89, -1.33, 18.27], [-1.89, -4.0, 18.27], [-3.77, -5.34, 19.61], [-1.89, -2.67, 19.61], [-3.77, -2.67, 19.61], [-1.87, -3.95, 21.0], [-1.89, -1.27, 20.87], [-3.78, -2.68, 22.25], [-1.89, -5.34, 22.28], [-3.77, -5.29, 22.28], [-1.88, -1.46, 23.43], [-1.87, -4.09, 23.78], [-3.77, -5.4, 25.01], [-1.89, -2.54, 24.87], [-3.77, -2.82, 24.99], [-1.92, -1.08, 25.97], [-5.66, -6.35, 7.91], [-7.55, -5.4, 8.88], [-5.66, -7.85, 8.98], [-7.55, -8.15, 8.81], [-5.66, -9.4, 10.12], [-5.66, -6.78, 10.44], [-7.55, -8.03, 11.62], [-5.66, -5.33, 11.59], [-7.55, -5.32, 11.6], [-5.66, -6.61, 13.0], [-5.66, -9.3, 12.89], [-3.77, 0.0, 14.27], [-5.66, -8.01, 14.27], [-7.55, -8.01, 14.27], [-5.66, -9.34, 15.61], [-5.66, -6.67, 15.61], [-7.55, -8.01, 16.94], [-1.89, 0.0, 16.94], [-3.77, 0.0, 16.94], [-5.66, -6.67, 18.27], [-5.66, -9.34, 18.27], [-3.77, 0.0, 19.61], [-5.66, -8.01, 19.61], [-7.55, -8.01, 19.61], [-5.67, -9.29, 21.0], [-5.66, -6.61, 20.87], [-7.55, -8.02, 22.26], [-1.89, -0.0, 22.29], [-7.55, -10.65, 22.29], [-5.61, -6.8, 23.43], [-5.65, -9.43, 23.79], [-3.77, -0.05, 25.06], [-5.65, -7.87, 24.87], [-7.55, -8.1, 24.94], [-5.67, -6.42, 25.97], [-9.44, -6.35, 7.91], [-3.77, -5.4, 8.88], [-9.44, -7.85, 8.98], [-3.77, -8.15, 8.81], [-9.44, -9.4, 10.12], [-9.44, -6.78, 10.44], [-3.78, -8.03, 11.62], [-1.89, -5.33, 11.59], [-3.77, -5.32, 11.6], [-9.44, -6.61, 13.0], [-9.44, -9.3, 12.89], [0.0, 0.0, 14.27], [-9.44, -8.01, 14.27], [-3.77, -8.01, 14.27], [-9.44, -9.34, 15.61], [-9.44, -6.67, 15.61], [-3.77, -8.01, 16.94], [-5.66, 0.0, 16.94], [0.0, 0.0, 16.94], [-9.44, -6.67, 18.27], [-9.44, -9.34, 18.27], [0.0, 0.0, 19.61], [-9.44, -8.01, 19.61], [-3.77, -8.01, 19.61], [-9.43, -9.29, 21.0], [-9.44, -6.61, 20.87], [-3.78, -8.04, 22.25], [-5.66, -0.0, 22.29], [-3.77, -10.66, 22.27], [-9.49, -6.8, 23.42], [-9.45, -9.44, 23.79], [-7.55, -0.08, 25.03], [-9.44, -7.87, 24.87], [-3.77, -8.16, 25.06], [-9.43, -6.41, 25.96], [-5.14, -8.9, 52.57], [-7.64, -0.35, 50.9], [-10.14, -8.89, 48.91], [-5.09, -8.89, 47.28], [-7.6, -0.35, 45.6], [-2.56, -0.35, 43.62], [-5.06, -8.9, 41.94], [-7.62, -0.35, 39.05], [-10.13, -8.9, 37.37], [-5.09, -8.9, 35.39], [-7.6, -0.35, 33.72], [-2.52, -0.35, 32.1], [-5.07, -8.88, 30.13], [-7.53, -0.29, 28.51], [-5.14, -0.35, 52.57], [-3.87, -2.49, 50.9], [-2.59, -0.35, 48.91], [-5.09, -0.35, 47.28], [-3.82, -2.49, 45.6], [-6.33, -2.49, 43.62], [-5.06, -0.35, 41.94], [-3.85, -2.49, 39.05], [-2.58, -0.35, 37.37], [-5.09, -0.35, 35.39], [-3.83, -2.49, 33.72], [-6.33, -2.48, 32.1], [-5.03, -0.35, 30.05], [-3.76, -2.55, 28.41], [-5.14, -4.63, 52.57], [-3.87, -6.76, 50.9], [-2.59, -4.62, 48.91], [-5.09, -4.62, 47.28], [-3.82, -6.76, 45.6], [-6.33, -6.76, 43.62], [-5.06, -4.62, 41.94], [-3.85, -6.76, 39.05], [-2.58, -4.63, 37.37], [-5.09, -4.62, 35.39], [-3.83, -6.76, 33.72], [-6.31, -6.75, 32.13], [-5.03, -4.61, 30.12], [-3.76, -6.75, 28.46], [-1.37, -2.49, 52.57], [-7.64, -4.62, 50.9], [-6.37, -2.49, 48.91], [-1.31, -2.49, 47.28], [-7.6, -4.62, 45.6], [-2.56, -4.62, 43.62], [-1.29, -2.49, 41.94], [-7.62, -4.62, 39.05], [-6.36, -2.49, 37.37], [-1.31, -2.49, 35.39], [-7.6, -4.62, 33.72], [-2.5, -4.66, 32.04], [-1.33, -2.48, 30.11], [-7.54, -4.58, 28.46], [-8.92, -6.76, 52.57], [-7.64, -8.89, 50.9], [-6.37, -6.76, 48.91], [-8.86, -6.76, 47.28], [-7.6, -8.9, 45.6], [-10.11, -8.89, 43.62], [-8.84, -6.76, 41.94], [-7.62, -8.9, 39.05], [-6.36, -6.76, 37.37], [-8.86, -6.76, 35.39], [-7.6, -8.89, 33.72], [-10.1, -8.9, 32.05], [-8.87, -6.76, 30.05], [-7.54, -8.97, 28.34]], "relaxed_positions_A": [[-5.66, -1.01, 7.91], [-7.55, -0.06, 8.88], [-5.66, -2.51, 8.98], [-7.55, -2.81, 8.81], [-5.66, -4.06, 10.12], [-5.66, -1.44, 10.44], [-7.55, -2.69, 11.62], [-9.44, -10.67, 11.59], [-3.77, -10.66, 11.6], [-5.66, -1.27, 13.0], [-5.66, -3.96, 12.89], [-7.55, -5.34, 14.27], [-5.66, -2.67, 14.27], [-7.55, -2.67, 14.27], [-5.66, -4.0, 15.61], [-5.66, -1.33, 15.61], [-7.55, -2.67, 16.94], [-5.66, -5.34, 16.94], [-7.55, -5.34, 16.94], [-5.66, -1.33, 18.27], [-5.66, -4.0, 18.27], [-7.55, -5.34, 19.61], [-5.66, -2.67, 19.61], [-7.55, -2.67, 19.61], [-5.67, -3.95, 21.01], [-5.66, -1.26, 20.88], [-7.55, -2.7, 22.27], [-5.66, -5.34, 22.29], [-7.55, -5.34, 22.3], [-5.67, -1.46, 23.44], [-5.67, -4.08, 23.79], [-7.55, -5.39, 25.06], [-5.66, -2.52, 24.88], [-7.55, -2.78, 25.03], [-5.64, -1.07, 25.98], [-1.89, -1.01, 7.91], [-3.77, -0.06, 8.88], [-1.89, -2.51, 8.98], [-3.77, -2.81, 8.81], [-1.89, -4.06, 10.12], [-1.89, -1.44, 10.44], [-3.78, -2.69, 11.62], [-5.66, -10.67, 11.59], [-7.55, -10.66, 11.6], [-1.89, -1.27, 13.0], [-1.89, -3.96, 12.89], [-3.77, -5.34, 14.27], [-1.89, -2.67, 14.27], [-3.77, -2.67, 14.27], [-1.89, -4.0, 15.61], [-1.89, -1.33, 15.61], [-3.77, -2.67, 16.94], [-1.89, -5.34, 16.94], [-3.77, -5.34, 16.94], [-1.89, -1.33, 18.27], [-1.89, -4.0, 18.27], [-3.77, -5.34, 19.61], [-1.89, -2.67, 19.61], [-3.77, -2.67, 19.61], [-1.88, -3.95, 21.01], [-1.89, -1.26, 20.88], [-3.77, -2.69, 22.27], [-1.89, -5.34, 22.29], [-3.77, -5.29, 22.29], [-1.88, -1.46, 23.44], [-1.88, -4.08, 23.79], [-3.77, -5.39, 25.01], [-1.89, -2.52, 24.88], [-3.77, -2.81, 25.01], [-1.91, -1.06, 25.98], [-5.66, -6.35, 7.91], [-7.55, -5.4, 8.88], [-5.66, -7.85, 8.98], [-7.55, -8.15, 8.81], [-5.66, -9.4, 10.12], [-5.66, -6.78, 10.44], [-7.55, -8.03, 11.62], [-5.66, -5.33, 11.59], [-7.55, -5.32, 11.6], [-5.66, -6.61, 13.0], [-5.66, -9.3, 12.89], [-3.77, 0.0, 14.27], [-5.66, -8.01, 14.27], [-7.55, -8.01, 14.27], [-5.66, -9.34, 15.61], [-5.66, -6.67, 15.61], [-7.55, -8.01, 16.94], [-1.89, 0.0, 16.94], [-3.77, 0.0, 16.94], [-5.66, -6.67, 18.27], [-5.66, -9.34, 18.27], [-3.77, 0.0, 19.61], [-5.66, -8.01, 19.61], [-7.55, -8.01, 19.61], [-5.67, -9.28, 21.01], [-5.66, -6.6, 20.88], [-7.55, -8.03, 22.28], [-1.89, -0.0, 22.3], [-7.55, -10.65, 22.3], [-5.62, -6.79, 23.44], [-5.65, -9.42, 23.8], [-3.78, -0.04, 25.06], [-5.65, -7.86, 24.89], [-7.55, -8.11, 24.98], [-5.66, -6.4, 25.98], [-9.44, -6.35, 7.91], [-3.77, -5.4, 8.88], [-9.44, -7.85, 8.98], [-3.77, -8.15, 8.81], [-9.44, -9.4, 10.12], [-9.44, -6.78, 10.44], [-3.78, -8.03, 11.62], [-1.89, -5.33, 11.59], [-3.77, -5.32, 11.6], [-9.44, -6.61, 13.0], [-9.44, -9.3, 12.89], [0.0, 0.0, 14.27], [-9.44, -8.01, 14.27], [-3.77, -8.01, 14.27], [-9.44, -9.34, 15.61], [-9.44, -6.67, 15.61], [-3.77, -8.01, 16.94], [-5.66, 0.0, 16.94], [0.0, 0.0, 16.94], [-9.44, -6.67, 18.27], [-9.44, -9.34, 18.27], [0.0, 0.0, 19.61], [-9.44, -8.01, 19.61], [-3.77, -8.01, 19.61], [-9.43, -9.28, 21.01], [-9.44, -6.6, 20.87], [-3.78, -8.04, 22.26], [-5.66, -0.0, 22.3], [-3.77, -10.65, 22.29], [-9.48, -6.8, 23.44], [-9.45, -9.42, 23.8], [-7.55, -0.06, 25.04], [-9.45, -7.86, 24.88], [-3.77, -8.16, 25.07], [-9.43, -6.39, 25.97], [-5.12, -8.9, 52.67], [-7.62, -0.36, 51.0], [-10.12, -8.9, 49.01], [-5.07, -8.9, 47.38], [-7.58, -0.36, 45.7], [-2.53, -0.36, 43.72], [-5.04, -8.9, 42.05], [-7.6, -0.36, 39.15], [-10.11, -8.9, 37.47], [-5.07, -8.9, 35.49], [-7.58, -0.36, 33.82], [-2.53, -0.36, 32.17], [-5.05, -8.89, 30.21], [-7.54, -0.3, 28.56], [-5.12, -0.36, 52.67], [-3.85, -2.49, 51.0], [-2.57, -0.36, 49.01], [-5.07, -0.36, 47.38], [-3.8, -2.49, 45.7], [-6.31, -2.49, 43.72], [-5.04, -0.36, 42.05], [-3.82, -2.5, 39.15], [-2.56, -0.36, 37.47], [-5.07, -0.36, 35.49], [-3.81, -2.49, 33.82], [-6.31, -2.49, 32.17], [-5.03, -0.34, 30.14], [-3.77, -2.55, 28.48], [-5.12, -4.63, 52.67], [-3.85, -6.76, 51.0], [-2.57, -4.63, 49.01], [-5.07, -4.63, 47.38], [-3.8, -6.77, 45.7], [-6.31, -6.76, 43.72], [-5.04, -4.63, 42.05], [-3.82, -6.77, 39.15], [-2.56, -4.63, 37.47], [-5.07, -4.63, 35.49], [-3.81, -6.76, 33.82], [-6.31, -6.76, 32.2], [-5.02, -4.62, 30.2], [-3.77, -6.76, 28.53], [-1.34, -2.5, 52.67], [-7.62, -4.63, 51.0], [-6.35, -2.49, 49.01], [-1.29, -2.49, 47.38], [-7.58, -4.63, 45.7], [-2.53, -4.63, 43.72], [-1.27, -2.5, 42.05], [-7.6, -4.63, 39.15], [-6.34, -2.5, 37.47], [-1.29, -2.5, 35.49], [-7.58, -4.63, 33.82], [-2.52, -4.64, 32.12], [-1.32, -2.49, 30.18], [-7.55, -4.58, 28.52], [-8.89, -6.77, 52.67], [-7.62, -8.9, 51.0], [-6.35, -6.76, 49.01], [-8.84, -6.76, 47.38], [-7.58, -8.9, 45.7], [-10.08, -8.9, 43.72], [-8.82, -6.77, 42.05], [-7.6, -8.9, 39.15], [-6.34, -6.77, 37.47], [-8.84, -6.77, 35.49], [-7.58, -8.9, 33.82], [-10.08, -8.9, 32.13], [-8.86, -6.75, 30.13], [-7.55, -8.94, 28.44]], "largest_force_eV_per_A": 0.054}, "notes_on_the_results": {"warnings": ["LaAlO₃'s bare levels, and so the dipole, are those of its partly filled plane, and may be far from a real surface's. So may the line-up, where the crystals hardly bond.", "Spin–orbit coupling may close or invert GeSb₂Te₄'s gap, so its edges may be out by a few tenths of an eV.", "The comparison with measurements had no search of the whole zone, and took every spin–orbit shift from r²SCAN, so it doesn't test how the edges of GeSb₂Te₄ are found here."]}, "run_times": ["structure search with the learned potential PET-MAD and D3 (210 atoms): 443 s on 16 vCPUs (AMD EPYC).", "r²SCAN+rVV10 potentials and edges of a bulk crystal in our DFT code, 2 runs (5 to 7 atoms): 4 to 18 s each on 16 vCPUs (AMD EPYC, Intel Xeon).", "HSE06 band edges of a bulk crystal in our DFT code, 2 runs (5 to 7 atoms): 5 to 31 s each on 16 vCPUs (AMD EPYC).", "r²SCAN+rVV10 relaxation of a slab in our DFT code, 3 runs (70 to 210 atoms): 40 to 934 s each on 16 vCPUs (AMD EPYC).", "r²SCAN+rVV10 single point of a slab in our DFT code, 3 runs (70 to 210 atoms): 35 to 595 s each on 16 vCPUs (AMD EPYC).", "HSE06 band edges of LaAlO₃, at listed points and over the zone, in our DFT code (5 atoms): 9 s on 16 vCPUs (AMD EPYC).", "HSE06 band edges of GeSb₂Te₄, at listed points and over the zone, in our DFT code (7 atoms): 35 s on 16 vCPUs (Intel Xeon).", "HSE06 band edges of GeSb₂Te₄ over the zone, without and with spin–orbit coupling, each started from r²SCAN, in our DFT code (7 atoms): 131 s on 16 vCPUs (Intel Xeon)."]}